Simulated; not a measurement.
{"material": "Pmc2₁ ScAlN₂(110) [wurtzite (10-10)] on P4/nmm PbClF(001)", "family": "junctions of semiconductors and insulators", "design": {"substrate": "PbClF", "film": "ScAlN2", "fit": 1}, "method": "One abrupt interface between two stoichiometric slabs in vacuum, at 0 K, with the film strained to the substrate. Indices are on the axes of each space group's standard setting. Each crystal was relaxed beforehand in r²SCAN+rVV10 in VASP. The learned potential PET-MAD ranked its faces and endings, and with D3 chose the arrangement, and but for magnetic metals and some other magnets set the film's thinning and inner displacements and each slab's far face, which DFT holds as they are. r²SCAN+rVV10 in our DFT code (PAW, 480 eV, dipole correction) relaxed up to 6 Å on each side of the interface, and the same atoms of each slab alone, for up to three pairs of endings. The values are those of the pair with the highest work of separation less the cost of its two cuts, which is the potential's less what the bare slabs gain in DFT. Band edges are those of the unstrained bulk crystals in HSE06, plus any spin–orbit shift, lined up by the atoms' potentials in each slab's middle, and followed to the interface along any field there. The spin–orbit shifts of PbClF are HSE06's own, on that build. They're how far the whole zone's edges move, against the mean potential, when the coupling is turned on.", "check_against_measurements": {"summary": "The valence offsets were compared with published measurements on 103 pairs, whatever face was measured, and the conduction offsets on 40, many of them derived from measured gaps. They were 0.91 and 0.93 eV off (root mean square). Half of the valence offsets were within 0.38 eV, but 19 missed by over 1 eV, and the worst by 3.9 eV. Sorted afterwards, those with a face that is said to be made neutral by a partly filled plane, or with a warning of a field, did no better than predicting no change, and those with a gap of over 6 eV were about 1.2 eV off. The work and the dipole are unchecked. About a fifth of the library was added after this comparison: most of its magnets, ordered alloys and semimetals, every crystal of over 24 atoms, and those with Pr, Nd or a noble gas.", "properties": {"valence offset": {"bar": "missed, with a mean error in a change of 0.92 eV, against a bar of 0.35 and 1.76 for predicting no change", "least_change_taken_as_resolved": "0.95 eV"}, "conduction offset": {"bar": "missed, with a mean error in a change of 0.70 eV, against a bar of 0.35 and 1.42 for predicting no change", "least_change_taken_as_resolved": "0.95 eV"}}}, "warnings": ["ScAlN₂ is a small ordered cell, which stands for a crystal whose mixed atoms are usually disordered. Its gap and band edges may differ from a random one's by a few tenths of an eV.", "Nothing tests how far the two crystals would react in time, or whether this interface could be grown. Other faces, endings or oxygen contents can give very different values."], "caution": "Some of these results are doubtful; see the notes after them.", "substrate": {"formula": "PbClF", "space_group": "P4/nmm", "lattice_lengths_A": [4.088, 4.088, 7.194], "face": "(001)", "cells_in_the_ending": 1, "outer_planes_before_relaxing": "Cl, Pb at 1.0 Å, F₂ at 2.5 Å", "on_the_relaxed_bare_face": "each element's outermost atom lies at a depth of 0.0 Å for Cl, 1.1 Å for Pb and 2.6 Å for F", "hse06_gap_eV": 4.19, "r2scan_rvv10_gap_without_spin_orbit_coupling_eV": 3.88, "spin_orbit_coupling_included": true, "bare_ionisation_energy_eV": 8.16, "bare_electron_affinity_eV": 3.97}, "film": {"formula": "ScAlN2", "space_group": "Pmc2_1", "lattice_lengths_A": [3.322, 5.916, 4.934], "face": "(110)", "cells_in_the_ending": 1, "outer_planes_before_relaxing": "ScAlN₂, ScAlN₂ at 1.0 Å, ScAlN₂ at 3.0 Å", "on_the_relaxed_bare_face": "each element's outermost atom lies at a depth of 0.0 Å for Sc, 0.1 Å for N and 0.5 Å for Al", "note": "The lattice lengths are the unstrained crystal's, and the bare levels the strained film's.", "hse06_gap_eV": 4.21, "r2scan_rvv10_gap_without_spin_orbit_coupling_eV": 3.37, "spin_orbit_coupling_included": false, "bare_ionisation_energy_eV": 5.2, "bare_electron_affinity_eV": 0.99}, "fit": "3 cells of ScAlN₂(110) on 6 of PbClF(001), with [1-11] along [100], in 100.3 Å² and 276 atoms; the film is strained by +2.8% and −2.9% in the plane and +0.1% along its normal", "values": {"valence_offset_eV": 0.93, "conduction_offset_eV": 0.95, "work_of_separation_J_per_m2": 0.81, "shortest_distance_across_A": 2.29, "interface_dipole_eV": -2.03, "alignment": "staggered (type II), with the lower conduction edge in PbClF and the higher valence edge in ScAlN₂"}, "standard_errors": {}, "definitions": {"valence_offset_eV": "The film's valence edge less the substrate's.", "conduction_offset_eV": "The film's conduction edge less the substrate's.", "work_of_separation_J_per_m2": "The energy to part the interface into two relaxed slabs, with the film still strained.", "shortest_distance_across_A": "The shortest distance between an atom of the substrate and one of the film.", "interface_dipole_eV": "How far joining raises the film's levels against the substrate's, from where a common vacuum level puts them."}, "search": ["the learned potential PET-MAD, with D3's dispersion, relaxed 32 placings, and has a work of separation of 0.86 J/m² for this one", "PbClF ends, before relaxing and in one cell of its face, in Cl, Pb at 1.0 Å, F₂ at 2.5 Å", "ScAlN₂ ends, before relaxing and in one cell of its face, in ScAlN₂, ScAlN₂ at 1.0 Å, ScAlN₂ at 3.0 Å", "ScAlN₂'s indices are on its ordered cell's axes, and its (110) is the (10-10) face of its parent wurtzite"], "other_endings": [], "bonding": "shortest distance across 2.29 Å (N–Pb, the film's atom first); contacts within 1.17 times their covalent radii and 0.7 Å of both atoms' shortest: N–Pb 3.0 per nm² at 2.29–2.41 Å, Al–Cl 2.0 per nm² at 2.36–2.42 Å, Sc–Cl 3.0 per nm² at 2.55–2.65 Å, Al–Pb 1.0 per nm² at 2.90 Å", "structure": {"cell_A": [[8.175, 0.0, 0.0], [0.0, 12.263, 0.0], [0.0, 0.0, 56.0]], "symbols": "Cl Pb F F Pb Cl Cl Pb F F Pb Cl Cl Pb F F Pb Cl Cl Pb F F Pb Cl Cl Pb F F Pb Cl Cl Pb F F Pb Cl Cl Pb F F Pb Cl Cl Pb F F Pb Cl Cl Pb F F Pb Cl Cl Pb F F Pb Cl Cl Pb F F Pb Cl Cl Pb F F Pb Cl Cl Pb F F Pb Cl Cl Pb F F Pb Cl Cl Pb F F Pb Cl Cl Pb F F Pb Cl Cl Pb F F Pb Cl Cl Pb F F Pb Cl N Sc Al N N Al Sc N N Sc Al N N Al Sc N N Sc Al N N Al Sc N N Sc Al N N Al Sc N N Sc Al N N Al Sc N N Sc Al N N Al Sc N N Sc Al N N Al Sc N N Sc Al N N Al Sc N N Sc Al N N Al Sc N N Sc Al N N Al Sc N N Sc Al N N Al Sc N N Sc Al N N Al Sc N N Sc Al N N Al Sc N N Sc Al N N Al Sc N N Sc Al N N Al Sc N N Sc Al N N Al Sc N N Sc Al N N Al Sc N N Sc Al N N Al Sc N N Sc Al N N Al Sc N N Sc Al N N Al Sc N N Sc Al N N Al Sc N", "substrate_atoms": 108, "positions_from_the_learned_potential_A": [[2.05, 0.0, 7.61], [8.17, 2.04, 8.7], [0.0, 0.01, 10.2], [2.05, 2.05, 10.19], [2.04, 0.0, 11.68], [0.0, 2.04, 12.74], [2.04, 0.0, 14.89], [0.0, 2.04, 15.93], [0.0, 0.0, 17.41], [2.04, 2.04, 17.41], [2.04, 0.0, 18.89], [0.0, 2.04, 19.94], [2.04, 0.0, 22.08], [0.02, 1.98, 23.12], [7.99, 0.01, 24.69], [2.06, 2.17, 24.58], [2.62, 0.36, 27.55], [7.95, 1.92, 27.45], [2.05, 4.09, 7.61], [8.17, 6.12, 8.7], [0.0, 4.09, 10.2], [2.05, 6.14, 10.19], [2.04, 4.09, 11.68], [0.0, 6.13, 12.74], [2.04, 4.09, 14.89], [0.0, 6.13, 15.93], [0.0, 4.09, 17.41], [2.04, 6.13, 17.41], [2.04, 4.09, 18.89], [0.0, 6.13, 19.94], [2.04, 4.09, 22.08], [8.17, 6.23, 23.07], [8.12, 4.1, 24.68], [2.03, 6.04, 24.49], [2.06, 4.19, 25.8], [0.01, 5.5, 27.75], [2.05, 8.18, 7.61], [8.17, 10.21, 8.7], [0.0, 8.18, 10.2], [2.05, 10.22, 10.19], [2.04, 8.18, 11.68], [0.0, 10.22, 12.74], [2.04, 8.18, 14.89], [0.0, 10.22, 15.93], [0.0, 8.18, 17.41], [2.04, 10.22, 17.41], [2.04, 8.18, 18.89], [0.0, 10.22, 19.94], [2.04, 8.18, 22.08], [0.11, 10.16, 23.35], [7.99, 8.13, 24.64], [2.03, 10.25, 24.59], [1.33, 7.98, 28.12], [0.41, 10.98, 28.11], [6.14, 0.0, 7.61], [4.08, 2.04, 8.7], [4.09, 0.01, 10.2], [6.13, 2.05, 10.19], [6.13, 0.0, 11.68], [4.09, 2.04, 12.74], [6.13, 0.0, 14.89], [4.09, 2.04, 15.93], [4.09, 0.0, 17.41], [6.13, 2.04, 17.41], [6.13, 0.0, 18.89], [4.09, 2.04, 19.94], [6.13, 0.0, 22.08], [4.06, 1.96, 23.08], [4.23, 0.04, 24.69], [6.09, 2.03, 24.77], [6.17, 0.01, 25.99], [4.08, 2.8, 27.91], [6.14, 4.09, 7.61], [4.08, 6.12, 8.7], [4.09, 4.09, 10.2], [6.13, 6.14, 10.19], [6.13, 4.09, 11.68], [4.09, 6.13, 12.74], [6.13, 4.09, 14.89], [4.09, 6.13, 15.93], [4.09, 4.09, 17.41], [6.13, 6.13, 17.41], [6.13, 4.09, 18.89], [4.09, 6.13, 19.94], [6.13, 4.09, 22.08], [4.06, 6.21, 23.02], [4.14, 4.07, 24.63], [6.16, 6.11, 24.7], [6.07, 4.14, 26.06], [4.15, 6.18, 27.18], [6.14, 8.18, 7.61], [4.08, 10.21, 8.7], [4.09, 8.18, 10.2], [6.13, 10.22, 10.19], [6.13, 8.18, 11.68], [4.09, 10.22, 12.74], [6.13, 8.18, 14.89], [4.09, 10.22, 15.93], [4.09, 8.18, 17.41], [6.13, 10.22, 17.41], [6.13, 8.18, 18.89], [4.09, 10.22, 19.94], [6.13, 8.18, 22.08], [3.94, 10.25, 23.32], [4.3, 8.16, 24.57], [6.15, 10.22, 24.87], [6.01, 8.07, 26.01], [3.9, 9.89, 27.41], [5.71, 1.52, 48.26], [4.57, 12.17, 48.39], [1.87, 2.1, 47.9], [2.76, 3.61, 48.25], [5.62, 10.65, 47.44], [4.55, 9.09, 47.42], [4.47, 2.96, 47.39], [2.94, 0.7, 47.3], [7.07, 0.61, 45.46], [5.83, 11.13, 45.42], [3.14, 1.02, 45.37], [4.08, 2.66, 45.36], [1.54, 1.49, 44.56], [0.43, 12.23, 44.5], [5.76, 1.96, 44.44], [4.2, 12.0, 44.4], [2.93, 3.73, 42.6], [1.72, 1.96, 42.56], [4.42, 0.03, 42.51], [5.39, 1.66, 42.44], [2.85, 0.5, 41.65], [1.75, 11.25, 41.59], [7.08, 0.98, 41.53], [5.51, 11.0, 41.52], [4.24, 2.75, 39.69], [3.03, 0.98, 39.66], [5.73, 11.31, 39.61], [6.69, 0.68, 39.54], [4.16, 11.79, 38.75], [3.05, 10.27, 38.69], [2.93, 4.09, 38.63], [1.36, 1.85, 38.62], [5.55, 1.77, 36.79], [4.33, 12.26, 36.76], [1.59, 2.15, 36.71], [2.55, 3.79, 36.64], [5.46, 10.81, 35.84], [4.36, 9.29, 35.79], [4.24, 3.11, 35.73], [2.67, 0.87, 35.72], [6.87, 0.76, 33.9], [5.65, 11.23, 33.82], [2.91, 1.16, 33.83], [3.88, 2.79, 33.74], [1.36, 1.59, 32.94], [0.22, 0.12, 32.92], [5.56, 2.06, 32.85], [3.98, 12.18, 32.79], [2.8, 3.88, 30.98], [1.67, 2.05, 30.99], [4.28, 0.15, 30.85], [5.25, 1.79, 30.76], [2.67, 0.47, 29.83], [1.49, 11.38, 30.23], [7.1, 1.34, 29.9], [5.23, 10.97, 30.23], [0.26, 5.61, 48.26], [7.3, 3.99, 48.39], [4.6, 6.19, 47.9], [5.48, 7.7, 48.25], [0.17, 2.48, 47.44], [7.27, 0.92, 47.42], [7.2, 7.05, 47.39], [5.66, 4.79, 47.3], [1.62, 4.7, 45.46], [0.38, 2.96, 45.42], [5.86, 5.11, 45.37], [6.8, 6.74, 45.36], [4.26, 5.58, 44.56], [3.16, 4.05, 44.5], [0.31, 6.05, 44.44], [6.92, 3.82, 44.4], [5.66, 7.82, 42.6], [4.45, 6.05, 42.56], [7.15, 4.11, 42.51], [8.11, 5.75, 42.44], [5.58, 4.59, 41.65], [4.47, 3.08, 41.59], [1.63, 5.07, 41.53], [0.06, 2.83, 41.52], [6.97, 6.84, 39.69], [5.75, 5.07, 39.66], [0.28, 3.13, 39.61], [1.24, 4.77, 39.54], [6.88, 3.61, 38.75], [5.78, 2.1, 38.69], [5.66, 8.18, 38.63], [4.09, 5.93, 38.62], [0.1, 5.86, 36.79], [7.06, 4.09, 36.76], [4.31, 6.24, 36.71], [5.27, 7.87, 36.64], [0.01, 2.63, 35.84], [7.08, 1.12, 35.79], [6.97, 7.2, 35.73], [5.4, 4.95, 35.72], [1.44, 4.81, 33.92], [0.2, 3.05, 33.85], [5.59, 5.26, 33.83], [6.55, 6.9, 33.75], [4.04, 5.73, 32.91], [2.97, 4.21, 32.92], [0.14, 6.18, 33.0], [6.66, 3.93, 32.98], [5.34, 7.93, 31.01], [4.12, 6.13, 30.86], [6.93, 4.25, 31.12], [7.96, 5.82, 31.05], [5.49, 4.81, 30.14], [4.43, 3.36, 30.18], [1.28, 5.01, 29.98], [8.14, 3.0, 30.41], [2.98, 9.7, 48.26], [1.85, 8.08, 48.39], [7.32, 10.28, 47.9], [0.03, 11.79, 48.25], [2.89, 6.56, 47.44], [1.82, 5.0, 47.42], [1.74, 11.13, 47.39], [0.21, 8.88, 47.3], [4.34, 8.78, 45.46], [3.11, 7.05, 45.42], [0.41, 9.2, 45.37], [1.35, 10.83, 45.36], [6.99, 9.66, 44.56], [5.88, 8.14, 44.5], [3.04, 10.14, 44.44], [1.47, 7.91, 44.4], [0.21, 11.91, 42.6], [7.17, 10.13, 42.56], [1.7, 8.2, 42.51], [2.66, 9.83, 42.44], [0.13, 8.68, 41.65], [7.2, 7.16, 41.59], [4.35, 9.16, 41.53], [2.78, 6.91, 41.52], [1.52, 10.93, 39.69], [0.3, 9.15, 39.66], [3.01, 7.22, 39.61], [3.97, 8.85, 39.54], [1.43, 7.7, 38.75], [0.33, 6.18, 38.69], [0.21, 0.0, 38.63], [6.81, 10.02, 38.62], [2.82, 9.95, 36.79], [1.61, 8.17, 36.76], [7.04, 10.33, 36.71], [8.0, 11.96, 36.64], [2.74, 6.72, 35.84], [1.63, 5.2, 35.79], [1.52, 11.28, 35.73], [8.12, 9.04, 35.72], [4.14, 9.0, 33.89], [2.96, 7.2, 33.87], [0.17, 9.34, 33.82], [1.16, 10.96, 33.73], [6.81, 9.78, 32.88], [5.65, 8.31, 32.9], [2.85, 10.3, 32.81], [1.25, 8.03, 32.9], [8.15, 12.09, 31.03], [6.98, 10.21, 30.84], [1.39, 8.22, 31.01], [2.34, 9.86, 30.8], [8.03, 8.52, 29.93], [6.91, 7.17, 30.42], [4.16, 9.34, 29.89], [2.34, 6.93, 29.98]], "relaxed_positions_A": [[2.05, 0.0, 7.61], [8.17, 2.04, 8.7], [0.0, 0.01, 10.2], [2.05, 2.05, 10.19], [2.04, 0.0, 11.68], [0.0, 2.04, 12.74], [2.04, 0.0, 14.89], [0.0, 2.04, 15.93], [0.0, 0.0, 17.41], [2.04, 2.04, 17.41], [2.04, 0.0, 18.89], [0.0, 2.04, 19.94], [2.04, 0.0, 22.08], [0.04, 1.98, 23.12], [7.97, 0.01, 24.68], [2.06, 2.16, 24.56], [2.59, 0.37, 27.52], [7.98, 1.93, 27.44], [2.05, 4.09, 7.61], [8.17, 6.12, 8.7], [0.0, 4.09, 10.2], [2.05, 6.14, 10.19], [2.04, 4.09, 11.68], [0.0, 6.13, 12.74], [2.04, 4.09, 14.89], [0.0, 6.13, 15.93], [0.0, 4.09, 17.41], [2.04, 6.13, 17.41], [2.04, 4.09, 18.89], [0.0, 6.13, 19.94], [2.04, 4.09, 22.08], [8.17, 6.23, 23.07], [8.12, 4.09, 24.65], [2.02, 6.03, 24.48], [2.06, 4.18, 25.78], [0.03, 5.49, 27.74], [2.05, 8.18, 7.61], [8.17, 10.21, 8.7], [0.0, 8.18, 10.2], [2.05, 10.22, 10.19], [2.04, 8.18, 11.68], [0.0, 10.22, 12.74], [2.04, 8.18, 14.89], [0.0, 10.22, 15.93], [0.0, 8.18, 17.41], [2.04, 10.22, 17.41], [2.04, 8.18, 18.89], [0.0, 10.22, 19.94], [2.04, 8.18, 22.08], [0.1, 10.17, 23.33], [7.99, 8.13, 24.63], [2.03, 10.25, 24.57], [1.32, 7.98, 28.1], [0.38, 10.98, 28.1], [6.14, 0.0, 7.61], [4.08, 2.04, 8.7], [4.09, 0.01, 10.2], [6.13, 2.05, 10.19], [6.13, 0.0, 11.68], [4.09, 2.04, 12.74], [6.13, 0.0, 14.89], [4.09, 2.04, 15.93], [4.09, 0.0, 17.41], [6.13, 2.04, 17.41], [6.13, 0.0, 18.89], [4.09, 2.04, 19.94], [6.13, 0.0, 22.08], [4.07, 1.96, 23.06], [4.23, 0.04, 24.67], [6.08, 2.03, 24.75], [6.15, 0.02, 25.98], [4.08, 2.8, 27.9], [6.14, 4.09, 7.61], [4.08, 6.12, 8.7], [4.09, 4.09, 10.2], [6.13, 6.14, 10.19], [6.13, 4.09, 11.68], [4.09, 6.13, 12.74], [6.13, 4.09, 14.89], [4.09, 6.13, 15.93], [4.09, 4.09, 17.41], [6.13, 6.13, 17.41], [6.13, 4.09, 18.89], [4.09, 6.13, 19.94], [6.13, 4.09, 22.08], [4.07, 6.22, 23.03], [4.14, 4.06, 24.61], [6.17, 6.11, 24.68], [6.07, 4.14, 26.02], [4.14, 6.17, 27.14], [6.14, 8.18, 7.61], [4.08, 10.21, 8.7], [4.09, 8.18, 10.2], [6.13, 10.22, 10.19], [6.13, 8.18, 11.68], [4.09, 10.22, 12.74], [6.13, 8.18, 14.89], [4.09, 10.22, 15.93], [4.09, 8.18, 17.41], [6.13, 10.22, 17.41], [6.13, 8.18, 18.89], [4.09, 10.22, 19.94], [6.13, 8.18, 22.08], [3.94, 10.25, 23.32], [4.31, 8.17, 24.57], [6.15, 10.22, 24.87], [6.03, 8.08, 26.0], [3.87, 9.88, 27.4], [5.72, 1.52, 48.24], [4.59, 12.16, 48.37], [1.89, 2.1, 47.89], [2.77, 3.61, 48.23], [5.63, 10.65, 47.43], [4.56, 9.09, 47.41], [4.49, 2.95, 47.38], [2.95, 0.7, 47.28], [7.09, 0.6, 45.45], [5.85, 11.13, 45.4], [3.15, 1.02, 45.36], [4.09, 2.65, 45.34], [1.55, 1.48, 44.54], [0.45, 12.22, 44.48], [5.78, 1.96, 44.42], [4.21, 11.99, 44.39], [2.95, 3.73, 42.58], [1.74, 1.95, 42.55], [4.44, 0.02, 42.5], [5.4, 1.65, 42.43], [2.87, 0.5, 41.63], [1.76, 11.25, 41.58], [7.09, 0.98, 41.52], [5.52, 11.0, 41.5], [4.26, 2.75, 39.68], [3.04, 0.97, 39.65], [5.75, 11.31, 39.6], [6.71, 0.67, 39.52], [4.17, 11.78, 38.73], [3.07, 10.27, 38.68], [2.95, 4.08, 38.62], [1.38, 1.84, 38.6], [5.56, 1.77, 36.78], [4.35, 12.26, 36.75], [1.6, 2.15, 36.7], [2.56, 3.78, 36.62], [5.48, 10.8, 35.83], [4.38, 9.29, 35.78], [4.26, 3.1, 35.72], [2.69, 0.86, 35.7], [6.87, 0.75, 33.88], [5.65, 11.22, 33.8], [2.93, 1.16, 33.81], [3.89, 2.79, 33.72], [1.38, 1.59, 32.93], [0.22, 0.12, 32.9], [5.57, 2.06, 32.82], [3.98, 12.17, 32.77], [2.81, 3.89, 30.96], [1.69, 2.05, 30.97], [4.28, 0.16, 30.83], [5.26, 1.79, 30.73], [2.67, 0.46, 29.81], [1.48, 11.39, 30.21], [7.1, 1.33, 29.88], [5.23, 10.96, 30.24], [0.27, 5.6, 48.24], [7.31, 3.99, 48.37], [4.61, 6.19, 47.89], [5.5, 7.7, 48.23], [0.18, 2.47, 47.43], [7.29, 0.91, 47.41], [7.21, 7.04, 47.38], [5.68, 4.78, 47.28], [1.64, 4.69, 45.45], [0.4, 2.95, 45.4], [5.88, 5.1, 45.36], [6.82, 6.74, 45.34], [4.28, 5.57, 44.54], [3.17, 4.05, 44.48], [0.33, 6.05, 44.42], [6.94, 3.82, 44.39], [5.67, 7.82, 42.58], [4.46, 6.04, 42.55], [7.17, 4.11, 42.5], [8.13, 5.74, 42.43], [5.59, 4.59, 41.63], [4.49, 3.07, 41.58], [1.64, 5.06, 41.52], [0.07, 2.82, 41.5], [6.98, 6.84, 39.68], [5.77, 5.06, 39.65], [0.3, 3.13, 39.6], [1.26, 4.76, 39.52], [6.9, 3.61, 38.73], [5.79, 2.09, 38.68], [5.68, 8.17, 38.62], [4.11, 5.93, 38.6], [0.11, 5.86, 36.78], [7.07, 4.08, 36.75], [4.33, 6.24, 36.7], [5.29, 7.87, 36.62], [0.03, 2.63, 35.83], [7.1, 1.11, 35.78], [6.98, 7.19, 35.72], [5.41, 4.95, 35.7], [1.44, 4.8, 33.91], [0.21, 3.04, 33.83], [5.6, 5.26, 33.82], [6.57, 6.9, 33.73], [4.04, 5.73, 32.91], [2.97, 4.21, 32.91], [0.15, 6.17, 32.98], [6.66, 3.93, 32.97], [5.33, 7.92, 31.0], [4.12, 6.13, 30.85], [6.95, 4.24, 31.11], [7.98, 5.81, 31.04], [5.51, 4.83, 30.14], [4.45, 3.37, 30.16], [1.3, 5.03, 29.95], [8.15, 2.98, 30.41], [3.0, 9.69, 48.24], [1.86, 8.08, 48.37], [7.34, 10.27, 47.89], [0.05, 11.78, 48.23], [2.91, 6.56, 47.43], [1.84, 5.0, 47.41], [1.76, 11.13, 47.38], [0.23, 8.87, 47.28], [4.36, 8.78, 45.45], [3.12, 7.04, 45.4], [0.43, 9.19, 45.36], [1.37, 10.83, 45.34], [7.0, 9.66, 44.54], [5.9, 8.13, 44.48], [3.05, 10.13, 44.42], [1.49, 7.9, 44.39], [0.22, 11.9, 42.58], [7.19, 10.13, 42.55], [1.72, 8.2, 42.5], [2.68, 9.83, 42.43], [0.14, 8.68, 41.63], [7.21, 7.16, 41.58], [4.37, 9.15, 41.52], [2.8, 6.91, 41.5], [1.53, 10.92, 39.68], [0.32, 9.15, 39.65], [3.02, 7.22, 39.6], [3.98, 8.85, 39.52], [1.45, 7.7, 38.73], [0.34, 6.18, 38.68], [0.22, -0.0, 38.62], [6.83, 10.02, 38.6], [2.84, 9.94, 36.78], [1.62, 8.17, 36.75], [7.05, 10.33, 36.7], [8.01, 11.96, 36.62], [2.75, 6.72, 35.83], [1.65, 5.2, 35.78], [1.53, 11.28, 35.72], [8.14, 9.04, 35.7], [4.15, 9.0, 33.87], [2.97, 7.2, 33.85], [0.18, 9.34, 33.81], [1.17, 10.96, 33.71], [6.82, 9.78, 32.87], [5.66, 8.31, 32.88], [2.85, 10.29, 32.78], [1.26, 8.02, 32.89], [8.15, 12.09, 31.02], [6.99, 10.2, 30.83], [1.38, 8.21, 30.99], [2.33, 9.86, 30.77], [8.0, 8.5, 29.92], [6.89, 7.13, 30.39], [4.15, 9.34, 29.87], [2.35, 6.93, 29.97]], "largest_force_eV_per_A": 0.066}, "notes_on_the_results": {"warnings": ["The joined cell has rearranged, moving an atom of Pb in PbClF by 2.1 Å, and another search could end elsewhere.", "The crystals have begun to react or mix, and the values include that. These atoms have lost at least half of their shortest bonds to their own crystal, and are bonded to the other: 2 Pb of PbClF (from F to N).", "The comparison with measurements had no search of the whole zone, and took every spin–orbit shift from r²SCAN, so it doesn't test how the edges of PbClF are found here."]}, "run_times": ["structure search with the learned potential PET-MAD and D3 (276 atoms): 670 s on 16 vCPUs (Intel Xeon).", "r²SCAN+rVV10 potentials and edges of a bulk crystal in our DFT code, 2 runs (6 to 8 atoms): 4 to 6 s each on 16 vCPUs (AMD EPYC).", "HSE06 band edges of a bulk crystal in our DFT code, 2 runs (6 to 8 atoms): 5 to 7 s each on 16 vCPUs (AMD EPYC).", "r²SCAN+rVV10 relaxation of a slab in our DFT code, 3 runs (108 to 276 atoms): 58 to 850 s each on 16 vCPUs (AMD EPYC, Intel Xeon).", "r²SCAN+rVV10 single point of a slab in our DFT code (276 atoms): 243 s on 60 vCPUs (AMD EPYC).", "r²SCAN+rVV10 single point of a slab in our DFT code, 2 runs (108 to 168 atoms): 65 to 100 s each on 16 vCPUs (AMD EPYC).", "HSE06 band edges of PbClF, at listed points and over the zone, in our DFT code (6 atoms): 9 s on 16 vCPUs (AMD EPYC).", "HSE06 band edges of PbClF over the zone, without and with spin–orbit coupling, each started from r²SCAN, in our DFT code (6 atoms): 44 s on 16 vCPUs (Intel Xeon).", "HSE06 band edges of ScAlN₂, at listed points and over the zone, in our DFT code (8 atoms): 7 s on 16 vCPUs (Intel Xeon)."]}